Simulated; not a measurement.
{"formula": "Ba8As5S", "space_group": "I-4", "property": "plasma frequency and Fermi velocity", "method": {"name": "r²SCAN+rVV10", "program": "The DFT code and BoltzTraP2 26.3.1", "known_error": "In our tests on 28 metals, its plasma frequencies missed the measured ones by 13% in the median and were mostly too high, most of all in the magnets Fe and FeSn, at 1.7 and 2.6 times the measured."}, "notes": ["BoltzTraP2 interpolated the bands from 186 irreducible k-points. The sums over the Fermi surface are at 300 K, without spin–orbit coupling. The plasma frequency is Drude's, unscreened. All electrons are taken to have one mean free path λ, which isn't calculated. Correlations that make electrons heavier are left out."], "structure": {"cell": {"a": 9.864, "c": 9.862}, "sites": [["Ba", "8g", 0.0694, 0.1835, 0.3041], ["Ba", "8g", 0.07, 0.32, 0.9434], ["As", "2a", 0, 0, 0], ["As", "8g", 0.1261, 0.249, 0.6242], ["S", "2c", 0, 0.5, 0.25]], "relaxed_in": "r²SCAN+rVV10", "starting_structure": "a guess, made by putting other elements into another crystal's structure, and relaxing or resizing it with learned potentials"}, "values": {"plasma_frequency_eV": 1.22, "rms_fermi_velocity_1e5_m_per_s": 1.49, "resistivity_times_mean_free_path_1e-16_ohm_m2": 56.5, "lowest_plasma_frequency_eV": 1.2, "highest_plasma_frequency_eV": 1.26, "resistivity_times_mean_free_path_along_best_axis_1e-16_ohm_m2": 51.6, "resistivity_times_mean_free_path_along_worst_axis_1e-16_ohm_m2": 59.4}, "ground_state": {"method": "r²SCAN+rVV10", "program": "dft", "energy_above_hull_meV_per_atom": 21, "magnetic_order": "none"}, "notes_on_the_results": {"notes": ["The plasma frequency is 1.20 eV in the ab plane and 1.26 along c, with a root mean square of 1.22. On their own k-mesh, these sums have 0.88 states per eV and atom at the Fermi level.", "The resistivity times λ is 59.4 × 10⁻¹⁶ Ω m² in the ab plane and 51.6 along c, with a harmonic mean of 56.5.", "The remaining notes are on the crystal's structure and ground state.", "The ground state's Fermi level lies about 0.2 eV below a gap of about 1.4 eV, with 1 hole between them for every 14 atoms."]}, "run_times": {"this_property": ["r²SCAN+rVV10 single point with band energies, 5 runs (14 atoms, 96 k-points): from 17 s (bands at 32 k-points) to 78 s (bands at 320 k-points) on 16 vCPUs (AMD EPYC), summing to 3.8 min.", "BoltzTraP2, band interpolation and Boltzmann transport, 3 runs (14 atoms, 7 bands): from 3 s (32 irreducible k-points) to 3 s (186 irreducible k-points) on 4 vCPUs (AMD EPYC), summing to 9 s.", "Together these used 61 vCPU-minutes."]}}